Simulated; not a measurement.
{"formula": "MgHf2O5", "space_group": "Cmcm", "property": "elastic stiffness", "method": {"name": "r²SCAN, from the stresses under strains of about 1% with the atoms relaxed, at 0 K", "program": "dft", "known_error": "In our tests of r²SCAN on semiconductors and insulators without moments, the bulk modulus was typically 6% from the measured one (167 crystals), and the shear modulus 4%, mostly too high (57)."}, "notes": ["The constants are the independent ones, in Voigt's notation, with x along a and y in the plane of a and b.", "The first three moduli are a polycrystal's, as Hill's means of Reuss's and Voigt's bounds, and they give the sound speeds and the Debye temperature. The hydrostatic bulk modulus is a single crystal's, in the limit of zero pressure. The minimum conductivity is Cahill's estimate of what vibrations alone would carry in the same solid fully disordered, at high temperature, and isn't the crystal's.", "An elastically stable crystal can still have unstable vibrations.", "The values leave out spin–orbit coupling.", "The remaining notes are on the crystal's structure and ground state.", "The gap in r²SCAN is typically 20 to 30% too narrow, by our tests."], "values": {"bulk_modulus_GPa": 161, "shear_modulus_GPa": 68.8, "young_modulus_GPa": 181, "poisson_ratio": 0.31, "elastically_stable": true, "elastic_constants_GPa": {"C11": 299, "C12": 135, "C13": 84.9, "C22": 284, "C23": 86.6, "C33": 260, "C44": 63.8, "C55": 81.3, "C66": 38.7}, "density_g_per_cm3": 7.23, "hydrostatic_bulk_modulus_GPa": 159, "bulk_modulus_bounds_GPa": [159, 162], "shear_modulus_bounds_GPa": [65.1, 72.5], "universal_anisotropy_index": 0.58, "bulk_over_shear_modulus": 2.33, "young_moduli_along_x_y_z_GPa": [227, 213, 225], "linear_compressibilities_along_x_y_z_per_TPa": [1.74, 1.88, 2.65], "longitudinal_sound_speed_km_per_s": 5.91, "transverse_sound_speed_km_per_s": 3.08, "mean_sound_speed_km_per_s": 3.45, "debye_temperature_K": 434, "minimum_lattice_thermal_conductivity_W_per_m_K": 1.2}, "structure": {"cell": {"a": 3.953, "b": 10.297, "c": 10.407}, "sites": [["Mg", "4c", 0, 0.1854, 0.25], ["Hf", "8f", 0, 0.1369, 0.5684], ["O", "4c", 0, 0.7717, 0.25], ["O", "8f", 0, 0.0491, 0.1136], ["O", "8f", 0, 0.3063, 0.0672]], "relaxed_in": "r²SCAN", "starting_structure": "a guess, made by putting other elements into another crystal's structure, and relaxing or resizing it with learned potentials"}, "ground_state": {"method": "r²SCAN", "program": "dft", "energy_above_hull_meV_per_atom": 42, "magnetic_order": "none"}, "run_times": {"this_property": ["r²SCAN relaxation in a fixed cell for the elastic constants, 7 runs (16 atoms, 80 k-points): from 11 s to 18 s (both of those: 5 steps) on 16 vCPUs (AMD EPYC), summing to 94 s."]}}